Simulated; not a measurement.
{"formula": "SrNb3Se6", "space_group": "P6_3/mcm", "property": "plasma frequency and Fermi velocity", "method": {"name": "r²SCAN+rVV10", "program": "The DFT code and BoltzTraP2 26.3.1", "known_error": "In our tests on 28 metals, its plasma frequencies missed the measured ones by 13% in the median and were mostly too high, most of all in the magnets Fe and FeSn, at 1.7 and 2.6 times the measured."}, "notes": ["BoltzTraP2 interpolated the bands from 1584 irreducible k-points. The sums over the Fermi surface are at 300 K, without spin–orbit coupling. The plasma frequency is Drude's, unscreened. All electrons are taken to have one mean free path λ, which isn't calculated. Correlations that make electrons heavier are left out."], "structure": {"cell": {"a": 6.051, "c": 15.607}, "sites": [["Sr", "2b", 0, 0, 0], ["Nb", "2a", 0, 0, 0.25], ["Nb", "4c", "1/3", "2/3", 0.25], ["Se", "12k", 0.3383, 0, 0.1441]], "relaxed_in": "r²SCAN+rVV10", "starting_structure": "a guess, made by putting other elements into another crystal's structure, and relaxing or resizing it with learned potentials"}, "values": {"plasma_frequency_eV": 1.93, "rms_fermi_velocity_1e5_m_per_s": 2.9, "resistivity_times_mean_free_path_1e-16_ohm_m2": 38.4, "lowest_plasma_frequency_eV": 1.15, "highest_plasma_frequency_eV": 2.22, "resistivity_times_mean_free_path_along_best_axis_1e-16_ohm_m2": 29.1, "resistivity_times_mean_free_path_along_worst_axis_1e-16_ohm_m2": 107}, "ground_state": {"method": "r²SCAN+rVV10", "program": "dft", "energy_above_hull_meV_per_atom": 0, "magnetic_order": "none"}, "notes_on_the_results": {"notes": ["The plasma frequency is 2.22 eV in the ab plane and 1.15 along c, with a root mean square of 1.93. On their own k-mesh, these sums have 0.42 states per eV and atom at the Fermi level.", "The resistivity times λ is 29.1 × 10⁻¹⁶ Ω m² in the ab plane and 107 along c, with a harmonic mean of 38.4."]}, "run_times": {"this_property": ["r²SCAN+rVV10 single point with band energies, 12 runs (20 atoms, 147 k-points): from 28 s (bands at 20 k-points) to 4.7 min (bands at 792 k-points) on 16 vCPUs (Intel Xeon), summing to 20 min.", "BoltzTraP2, band interpolation and Boltzmann transport, 6 runs (20 atoms, 6 bands): from 3 s (20 irreducible k-points) to 28 s (1,584 irreducible k-points) on 4 vCPUs, summing to 47 s.", "Together these used 5.3 vCPU-hours."]}}